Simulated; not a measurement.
{"material": "C2/c Y₂SiO₅(10-1) on P3₁21 Te(10-10)", "family": "junctions of semiconductors and insulators", "design": {"substrate": "Te", "film": "Y2SiO5", "fit": 1}, "method": "One abrupt interface between two stoichiometric slabs in vacuum, at 0 K, with the film strained to the substrate. Indices are on the axes of each space group's standard setting. Each crystal was relaxed beforehand in r²SCAN+rVV10 in VASP. The learned potential PET-MAD ranked its faces and endings, and with D3 chose the arrangement, and but for magnetic metals and some other magnets set the film's thinning and inner displacements and each slab's far face, which DFT holds as they are. r²SCAN+rVV10 in our DFT code (PAW, 480 eV, dipole correction) relaxed up to 6 Å on each side of the interface, and the same atoms of each slab alone, for up to three pairs of endings. The values are those of the pair with the highest work of separation less the cost of its two cuts, which is the potential's less what the bare slabs gain in DFT. Band edges are those of the unstrained bulk crystals in HSE06, plus any spin–orbit shift from r²SCAN in VASP, lined up by the atoms' potentials in each slab's middle, and followed to the interface along any field there.", "check_against_measurements": {"summary": "The valence offsets were compared with published measurements on 103 pairs, whatever face was measured, and the conduction offsets on 40, many of them derived from measured gaps. They were 0.91 and 0.93 eV off (root mean square). Half of the valence offsets were within 0.38 eV, but 19 missed by over 1 eV, and the worst by 3.9 eV. Sorted afterwards, those with a face that is said to be made neutral by a partly filled plane, or with a warning of a field, did no better than predicting no change, and those with a gap of over 6 eV were about 1.2 eV off. The work and the dipole are unchecked. About a fifth of the library was added after this comparison: most of its magnets, ordered alloys and semimetals, every crystal of over 24 atoms, and those with Pr, Nd or a noble gas.", "properties": {"valence offset": {"bar": "missed, with a mean error in a change of 0.92 eV, against a bar of 0.35 and 1.76 for predicting no change", "least_change_taken_as_resolved": "0.95 eV"}, "conduction offset": {"bar": "missed, with a mean error in a change of 0.70 eV, against a bar of 0.35 and 1.42 for predicting no change", "least_change_taken_as_resolved": "0.95 eV"}}}, "known_limit": "Our DFT code often warns that a k-mesh, which is shifted off Γ, lacks the crystal's symmetry. For 107 bulk crystals with that warning, the HSE06 gaps were within 0.1 eV of VASP's. Its effect on the slabs is untested.", "warnings": ["Only those faces of Y₂SiO₅ that have small cells were tried, so it may have one of lower energy.", "Nothing tests how far the two crystals would react in time, or whether this interface could be grown. Other faces, endings or oxygen contents can give very different values."], "substrate": {"formula": "Te", "space_group": "P3_121", "lattice_lengths_A": [4.467, 4.467, 5.95], "face": "(10-10)", "cells_in_the_ending": 1, "outer_planes_before_relaxing": "Te, Te at 1.0 Å, Te at 2.1 Å", "hse06_gap_eV": 0.41, "r2scan_rvv10_gap_without_spin_orbit_coupling_eV": 0.34, "spin_orbit_coupling_included": true, "bare_ionisation_energy_eV": 4.7, "bare_electron_affinity_eV": 4.29}, "film": {"formula": "Y2SiO5", "space_group": "C2/c", "lattice_lengths_A": [14.412, 6.704, 10.377], "face": "(10-1)", "cells_in_the_ending": 1, "outer_planes_before_relaxing": "O₄, Y₂ at 0.4 Å, Si₂O₂ at 1.0 Å, Y₂O₂ at 1.7 Å", "on_the_relaxed_bare_face": "each element's outermost atom lies at a depth of 0.0 Å for O, 0.8 Å for Y and 0.8 Å for Si", "note": "The lattice lengths are the unstrained crystal's, and the bare levels the strained film's.", "hse06_gap_eV": 6.56, "r2scan_rvv10_gap_without_spin_orbit_coupling_eV": 5.42, "spin_orbit_coupling_included": true, "bare_ionisation_energy_eV": 8.46, "bare_electron_affinity_eV": 1.9}, "fit": "2 cells of Y₂SiO₅(10-1) on 6 of Te(10-10), with [101] along [0001], in 159.5 Å² and 364 atoms; the film is strained by −0.1% and −4.7% in the plane and +1.9% along its normal", "values": {"valence_offset_eV": -3.09, "conduction_offset_eV": 3.06, "work_of_separation_J_per_m2": 0.28, "shortest_distance_across_A": 2.71, "interface_dipole_eV": 0.66, "alignment": "straddling (type I), with the lower conduction edge in Te and the higher valence edge in Te"}, "standard_errors": {"work_of_separation_J_per_m2": 0.09, "valence_offset_eV": 0.15, "conduction_offset_eV": 0.15, "interface_dipole_eV": 0.44, "shortest_distance_across_A": 0.14}, "definitions": {"valence_offset_eV": "The film's valence edge less the substrate's.", "conduction_offset_eV": "The film's conduction edge less the substrate's.", "work_of_separation_J_per_m2": "The energy to part the interface into two relaxed slabs, with the film still strained.", "shortest_distance_across_A": "The shortest distance between an atom of the substrate and one of the film.", "interface_dipole_eV": "How far joining raises the film's levels against the substrate's, from where a common vacuum level puts them.", "standard_errors": "Rough allowances for tied endings, a field in a slab, charge in r²SCAN's bands or a semimetal's gap on the k-mesh. They aren't statistical, and leave out the method's own error."}, "search": ["the learned potential PET-MAD, with D3's dispersion, relaxed 32 placings of 2 pairs of endings, and has a work of separation of 0.32 J/m² for this one", "Te ends, before relaxing and in one cell of its face, in Te, Te at 1.0 Å, Te at 2.1 Å", "Y₂SiO₅ ends, before relaxing and in one cell of its face, in O₄, Y₂ at 0.4 Å, Si₂O₂ at 1.0 Å, Y₂O₂ at 1.7 Å"], "other_endings": ["in the same DFT with Y₂SiO₅ ending in O₂, Y₂O₂ at 0.4 Å, Si₂O₂ at 1.2 Å, Y₂O₂ at 1.8 Å, which ranks 0.02 J/m² behind: valence offset −2.78 eV, conduction offset +3.37 eV, dipole −0.22 eV and work of separation 0.45 J/m², with a bare ionisation energy of 7.27 eV for Y₂SiO₅ and O–Te nearest across (its joined cell's furthest atom, of Te, moved 0.41 Å)", "another pair of endings ties with the first, in this ranking or in the potential's alone, so its values could have come first"], "bonding": "shortest distance across 2.71 Å (O–Te, the film's atom first); contacts within 1.17 times their covalent radii and 0.7 Å of both atoms' shortest: Y–Te 1.9 per nm² at 3.58–3.61 Å", "structure": {"cell_A": [[0.0, 11.901, 0.0], [-13.4, 0.0, 0.0], [0.0, 0.0, 57.6]], "symbols": "Te Te Te Te Te Te Te Te Te Te Te Te Te Te Te Te Te Te Te Te Te Te Te Te Te Te Te Te Te Te Te Te Te Te Te Te Te Te Te Te Te Te Te Te Te Te Te Te Te Te Te Te Te Te Te Te Te Te Te Te Te Te Te Te Te Te Te Te Te Te Te Te Te Te Te Te Te Te Te Te Te Te Te Te Te Te Te Te Te Te Te Te Te Te Te Te Te Te Te Te Te Te Te Te Te Te Te Te O O O O Y Y O O Si Si Y Y O O O O O O O O Y Y Si Si O O Y Y O O O O O O O O Y Y O O Si Si Y Y O O O O O O O O Y Y Si Si O O Y Y O O O O O O O O Y Y O O Si Si Y Y O O O O O O O O Y Y Si Si O O Y Y O O O O O O O O Y Y O O Si Si Y Y O O O O O O O O Y Y Si Si O O Y Y O O O O O O O O Y Y O O Si Si Y Y O O O O O O O O Y Y Si Si O O Y Y O O O O O O O O Y Y O O Si Si Y Y O O O O O O O O Y Y Si Si O O Y Y O O O O O O O O Y Y O O Si Si Y Y O O O O O O O O Y Y Si Si O O Y Y O O O O O O O O Y Y O O Si Si Y Y O O O O O O O O Y Y Si Si O O Y Y O O O O", "substrate_atoms": 108, "positions_from_the_learned_potential_A": [[-6.18, 11.79, 7.03], [-7.86, 1.9, 7.95], [-6.12, 3.88, 9.06], [-8.36, 11.89, 10.95], [-5.65, 1.98, 11.97], [-8.34, 3.97, 12.99], [-6.11, 0.0, 14.81], [-7.88, 1.98, 15.84], [-6.11, 3.97, 16.86], [-8.34, 0.0, 18.68], [-5.65, 1.98, 19.7], [-8.34, 3.97, 20.73], [-6.11, 0.0, 22.55], [-7.88, 1.98, 23.57], [-6.11, 3.97, 24.58], [-8.44, 0.0, 26.29], [-5.71, 1.93, 27.39], [-8.09, 3.9, 28.42], [-6.18, 5.84, 7.03], [-7.86, 7.85, 7.95], [-6.12, 9.83, 9.06], [-8.36, 5.94, 10.95], [-5.65, 7.93, 11.97], [-8.34, 9.92, 12.99], [-6.11, 5.95, 14.81], [-7.88, 7.93, 15.84], [-6.11, 9.92, 16.86], [-8.34, 5.95, 18.68], [-5.65, 7.93, 19.7], [-8.34, 9.92, 20.73], [-6.11, 5.95, 22.55], [-7.88, 7.93, 23.57], [-6.12, 9.95, 24.61], [-8.4, 5.96, 26.51], [-5.81, 7.94, 27.5], [-8.23, 9.98, 28.27], [-1.72, 11.79, 7.03], [-3.4, 1.9, 7.95], [-1.65, 3.88, 9.06], [-3.89, 11.89, 10.95], [-1.18, 1.98, 11.97], [-3.87, 3.97, 12.99], [-1.64, 0.0, 14.81], [-3.42, 1.98, 15.84], [-1.64, 3.97, 16.86], [-3.87, 0.0, 18.68], [-1.18, 1.98, 19.7], [-3.87, 3.97, 20.73], [-1.64, 0.0, 22.55], [-3.42, 1.98, 23.57], [-1.66, 3.97, 24.58], [-3.82, 11.86, 26.68], [-1.39, 2.15, 27.79], [-4.22, 4.09, 28.38], [-1.72, 5.84, 7.03], [-3.4, 7.85, 7.95], [-1.65, 9.83, 9.06], [-3.89, 5.94, 10.95], [-1.18, 7.93, 11.97], [-3.87, 9.92, 12.99], [-1.64, 5.95, 14.81], [-3.42, 7.93, 15.84], [-1.64, 9.92, 16.86], [-3.87, 5.95, 18.68], [-1.18, 7.93, 19.7], [-3.87, 9.92, 20.73], [-1.64, 5.95, 22.55], [-3.42, 7.93, 23.57], [-1.62, 9.89, 24.55], [-3.88, 6.06, 26.41], [-1.33, 8.04, 27.76], [-4.27, 9.91, 28.77], [-10.65, 11.79, 7.03], [-12.33, 1.9, 7.95], [-10.58, 3.88, 9.06], [-12.83, 11.89, 10.95], [-10.12, 1.98, 11.97], [-12.81, 3.97, 12.99], [-10.57, 0.0, 14.81], [-12.35, 1.98, 15.84], [-10.57, 3.97, 16.86], [-12.81, 0.0, 18.68], [-10.12, 1.98, 19.7], [-12.81, 3.97, 20.73], [-10.57, 0.0, 22.55], [-12.35, 1.98, 23.57], [-10.66, 4.0, 24.61], [-12.94, 0.18, 26.76], [-10.03, 1.98, 27.7], [-12.94, 4.09, 28.71], [-10.65, 5.84, 7.03], [-12.33, 7.85, 7.95], [-10.58, 9.83, 9.06], [-12.83, 5.94, 10.95], [-10.12, 7.93, 11.97], [-12.81, 9.92, 12.99], [-10.57, 5.95, 14.81], [-12.35, 7.93, 15.84], [-10.57, 9.92, 16.86], [-12.81, 5.95, 18.68], [-10.12, 7.93, 19.7], [-12.81, 9.92, 20.73], [-10.57, 5.95, 22.55], [-12.35, 7.93, 23.57], [-10.66, 9.94, 24.6], [-13.02, 6.07, 26.73], [-10.09, 7.97, 27.67], [-12.83, 10.02, 28.61], [-6.35, 2.87, 50.45], [-6.41, 8.82, 50.44], [-11.67, 5.26, 50.55], [-7.78, 11.21, 50.57], [-6.5, 0.84, 49.76], [-6.26, 6.79, 49.75], [-8.38, 6.3, 49.6], [-11.09, 0.34, 49.6], [-5.39, 3.95, 49.71], [-7.39, 9.9, 49.72], [-10.8, 10.21, 49.0], [-8.68, 4.27, 49.0], [-6.41, 4.56, 48.54], [-6.38, 10.51, 48.54], [-8.71, 9.28, 48.97], [-10.77, 3.33, 48.95], [-11.15, 8.04, 48.29], [-8.33, 2.09, 48.29], [-6.02, 1.24, 47.5], [-6.75, 7.19, 47.5], [-8.99, 7.34, 47.77], [-10.48, 1.38, 47.76], [-7.46, 1.77, 46.95], [-5.32, 7.72, 46.94], [-10.68, 11.13, 47.02], [-8.79, 5.19, 47.02], [-6.45, 5.04, 46.39], [-6.33, 10.99, 46.39], [-8.15, 0.48, 46.27], [-11.33, 6.43, 46.26], [-7.26, 2.97, 45.93], [-5.52, 8.92, 45.93], [-9.01, 7.62, 45.42], [-10.46, 1.66, 45.42], [-7.99, 10.04, 45.06], [-4.78, 4.08, 45.06], [-9.69, 5.51, 44.92], [-9.78, 11.46, 44.92], [-5.37, 11.21, 44.45], [-7.41, 5.26, 44.45], [-8.67, 8.75, 44.33], [-10.81, 2.8, 44.34], [-7.18, 3.16, 43.73], [-5.59, 9.11, 43.73], [-10.01, 9.35, 43.63], [-9.47, 3.41, 43.63], [-5.12, 2.35, 43.15], [-7.66, 8.3, 43.15], [-7.66, 1.1, 43.06], [-5.12, 7.05, 43.05], [-9.47, 5.99, 42.58], [-10.01, 0.04, 42.58], [-5.59, 0.29, 42.48], [-7.19, 6.24, 42.48], [-10.81, 6.59, 41.87], [-8.67, 0.64, 41.87], [-7.41, 4.14, 41.76], [-5.37, 10.09, 41.76], [-9.78, 9.84, 41.28], [-9.69, 3.89, 41.28], [-4.78, 5.31, 41.14], [-7.99, 11.26, 41.14], [-10.45, 7.74, 40.81], [-9.03, 1.79, 40.81], [-5.67, 0.59, 40.23], [-7.1, 6.54, 40.23], [-11.34, 3.02, 39.9], [-8.13, 8.97, 39.9], [-6.34, 10.39, 39.76], [-6.43, 4.44, 39.76], [-8.72, 4.19, 39.29], [-10.76, 10.15, 39.29], [-5.32, 1.74, 39.17], [-7.46, 7.69, 39.18], [-10.53, 8.04, 38.56], [-8.94, 2.09, 38.56], [-6.66, 2.34, 38.46], [-6.12, 8.29, 38.47], [-8.47, 7.23, 37.99], [-11.01, 1.28, 37.99], [-11.01, 5.98, 37.89], [-8.47, 0.03, 37.89], [-6.12, 10.87, 37.42], [-6.66, 4.92, 37.42], [-8.94, 5.17, 37.32], [-10.54, 11.12, 37.32], [-7.46, 11.48, 36.71], [-5.32, 5.53, 36.71], [-10.76, 9.02, 36.59], [-8.72, 3.07, 36.59], [-6.43, 2.82, 36.12], [-6.34, 8.77, 36.12], [-8.15, 10.18, 36.0], [-11.33, 4.24, 36.01], [-7.11, 0.72, 35.65], [-5.66, 6.67, 35.65], [-8.94, 5.42, 35.09], [-10.51, 11.37, 35.09], [-7.95, 7.86, 34.67], [-4.83, 1.92, 34.66], [-9.68, 3.33, 34.62], [-9.8, 9.27, 34.62], [-5.42, 9.09, 34.09], [-7.36, 3.13, 34.09], [-8.65, 6.56, 34.01], [-10.82, 0.61, 34.01], [-7.13, 0.98, 33.37], [-5.65, 6.94, 33.36], [-10.05, 7.14, 33.4], [-9.43, 1.21, 33.41], [-5.07, 0.16, 32.76], [-7.71, 6.12, 32.75], [-7.62, 10.85, 32.62], [-5.16, 4.92, 32.59], [-9.45, 3.83, 32.4], [-10.04, 9.73, 32.41], [-5.6, 9.94, 32.08], [-7.19, 3.99, 32.1], [-10.74, 4.42, 31.57], [-8.78, 10.35, 31.58], [-7.59, 1.98, 31.46], [-5.15, 7.93, 31.47], [-9.84, 7.58, 31.15], [-9.69, 1.64, 31.16], [-4.61, 3.1, 30.85], [-8.12, 9.05, 30.84], [-10.22, 5.56, 30.59], [-9.4, 11.5, 30.66], [-13.05, 2.87, 50.45], [-13.11, 8.82, 50.44], [-4.97, 5.26, 50.55], [-1.08, 11.21, 50.57], [-13.2, 0.84, 49.76], [-12.96, 6.79, 49.75], [-1.68, 6.3, 49.6], [-4.39, 0.34, 49.6], [-12.09, 3.95, 49.71], [-0.69, 9.9, 49.72], [-4.1, 10.21, 49.0], [-1.98, 4.27, 49.0], [-13.11, 4.56, 48.54], [-13.08, 10.51, 48.54], [-2.01, 9.28, 48.97], [-4.07, 3.33, 48.95], [-4.45, 8.04, 48.29], [-1.63, 2.09, 48.29], [-12.72, 1.24, 47.5], [-0.05, 7.19, 47.5], [-2.29, 7.34, 47.77], [-3.78, 1.38, 47.76], [-0.76, 1.77, 46.95], [-12.02, 7.72, 46.94], [-3.98, 11.13, 47.02], [-2.09, 5.19, 47.02], [-13.15, 5.04, 46.39], [-13.03, 10.99, 46.39], [-1.45, 0.48, 46.27], [-4.63, 6.43, 46.26], [-0.56, 2.97, 45.93], [-12.22, 8.92, 45.93], [-2.31, 7.62, 45.42], [-3.76, 1.66, 45.42], [-1.29, 10.04, 45.06], [-11.48, 4.08, 45.06], [-2.99, 5.51, 44.92], [-3.08, 11.46, 44.92], [-12.07, 11.21, 44.45], [-0.71, 5.26, 44.45], [-1.97, 8.75, 44.33], [-4.11, 2.8, 44.34], [-0.48, 3.16, 43.73], [-12.29, 9.11, 43.73], [-3.31, 9.35, 43.63], [-2.77, 3.41, 43.63], [-11.82, 2.35, 43.15], [-0.96, 8.3, 43.15], [-0.96, 1.1, 43.06], [-11.82, 7.05, 43.05], [-2.77, 5.99, 42.58], [-3.31, 0.04, 42.58], [-12.29, 0.29, 42.48], [-0.49, 6.24, 42.48], [-4.11, 6.59, 41.87], [-1.97, 0.64, 41.87], [-0.71, 4.14, 41.76], [-12.07, 10.09, 41.76], [-3.08, 9.84, 41.28], [-2.99, 3.89, 41.28], [-11.48, 5.31, 41.14], [-1.29, 11.26, 41.14], [-3.75, 7.74, 40.81], [-2.33, 1.79, 40.81], [-12.37, 0.59, 40.23], [-0.4, 6.54, 40.23], [-4.64, 3.02, 39.9], [-1.43, 8.97, 39.9], [-13.04, 10.39, 39.76], [-13.13, 4.44, 39.76], [-2.02, 4.19, 39.29], [-4.06, 10.15, 39.29], [-12.02, 1.74, 39.17], [-0.76, 7.69, 39.18], [-3.83, 8.04, 38.56], [-2.24, 2.09, 38.56], [-13.36, 2.34, 38.46], [-12.82, 8.29, 38.47], [-1.77, 7.23, 37.99], [-4.31, 1.28, 37.99], [-4.31, 5.98, 37.89], [-1.77, 0.03, 37.89], [-12.82, 10.87, 37.42], [-13.36, 4.92, 37.42], [-2.24, 5.17, 37.32], [-3.84, 11.12, 37.32], [-0.76, 11.48, 36.71], [-12.02, 5.53, 36.71], [-4.06, 9.02, 36.59], [-2.02, 3.07, 36.59], [-13.13, 2.82, 36.12], [-13.04, 8.77, 36.12], [-1.45, 10.19, 36.01], [-4.63, 4.24, 36.0], [-0.41, 0.73, 35.66], [-12.37, 6.67, 35.65], [-2.26, 5.42, 35.09], [-3.81, 11.39, 35.08], [-1.25, 7.87, 34.7], [-11.55, 1.91, 34.66], [-2.97, 3.32, 34.63], [-3.1, 9.29, 34.62], [-12.13, 9.08, 34.1], [-0.65, 3.16, 34.11], [-1.95, 6.57, 34.03], [-4.12, 0.62, 34.0], [-0.38, 1.03, 33.39], [-12.36, 6.95, 33.38], [-3.34, 7.16, 33.42], [-2.73, 1.21, 33.39], [-11.76, 0.15, 32.76], [-1.02, 6.14, 32.76], [-0.94, 10.92, 32.69], [-11.85, 4.92, 32.67], [-2.74, 3.82, 32.43], [-3.32, 9.79, 32.4], [-12.36, 9.94, 32.1], [-0.45, 4.03, 32.11], [-3.99, 4.42, 31.58], [-2.02, 10.39, 31.6], [-0.84, 2.01, 31.49], [-11.91, 7.93, 31.47], [-3.03, 7.61, 31.2], [-2.89, 1.64, 31.15], [-11.41, 3.08, 30.92], [-1.3, 9.05, 31.02], [-3.37, 5.57, 30.63], [-2.57, 11.5, 30.58]], "relaxed_positions_A": [[-6.18, 11.79, 7.03], [-7.86, 1.9, 7.95], [-6.12, 3.88, 9.06], [-8.36, 11.89, 10.95], [-5.65, 1.98, 11.97], [-8.34, 3.97, 12.99], [-6.11, 0.0, 14.81], [-7.88, 1.98, 15.84], [-6.11, 3.97, 16.86], [-8.34, 0.0, 18.68], [-5.65, 1.98, 19.7], [-8.34, 3.97, 20.73], [-6.11, 0.0, 22.55], [-7.88, 1.98, 23.57], [-6.11, 3.97, 24.57], [-8.41, -0.02, 26.27], [-5.68, 1.93, 27.34], [-8.13, 3.88, 28.37], [-6.18, 5.84, 7.03], [-7.86, 7.85, 7.95], [-6.12, 9.83, 9.06], [-8.36, 5.94, 10.95], [-5.65, 7.93, 11.97], [-8.34, 9.92, 12.99], [-6.11, 5.95, 14.81], [-7.88, 7.93, 15.84], [-6.11, 9.92, 16.86], [-8.34, 5.95, 18.68], [-5.65, 7.93, 19.7], [-8.34, 9.92, 20.73], [-6.11, 5.95, 22.55], [-7.88, 7.93, 23.57], [-6.12, 9.92, 24.6], [-8.4, 5.92, 26.48], [-5.79, 7.92, 27.42], [-8.26, 9.96, 28.24], [-1.72, 11.79, 7.03], [-3.4, 1.9, 7.95], [-1.65, 3.88, 9.06], [-3.89, 11.89, 10.95], [-1.18, 1.98, 11.97], [-3.87, 3.97, 12.99], [-1.64, 0.0, 14.81], [-3.42, 1.98, 15.84], [-1.64, 3.97, 16.86], [-3.87, 0.0, 18.68], [-1.18, 1.98, 19.7], [-3.87, 3.97, 20.73], [-1.64, 0.0, 22.55], [-3.42, 1.98, 23.57], [-1.66, 3.98, 24.59], [-3.82, 11.85, 26.58], [-1.34, 2.08, 27.72], [-4.19, 4.09, 28.34], [-1.72, 5.84, 7.03], [-3.4, 7.85, 7.95], [-1.65, 9.83, 9.06], [-3.89, 5.94, 10.95], [-1.18, 7.93, 11.97], [-3.87, 9.92, 12.99], [-1.64, 5.95, 14.81], [-3.42, 7.93, 15.84], [-1.64, 9.92, 16.86], [-3.87, 5.95, 18.68], [-1.18, 7.93, 19.7], [-3.87, 9.92, 20.73], [-1.64, 5.95, 22.55], [-3.42, 7.93, 23.57], [-1.64, 9.91, 24.56], [-3.87, 6.02, 26.35], [-1.31, 7.98, 27.66], [-4.24, 9.92, 28.63], [-10.65, 11.79, 7.03], [-12.33, 1.9, 7.95], [-10.58, 3.88, 9.06], [-12.83, 11.89, 10.95], [-10.12, 1.98, 11.97], [-12.81, 3.97, 12.99], [-10.57, 0.0, 14.81], [-12.35, 1.98, 15.84], [-10.57, 3.97, 16.86], [-12.81, 0.0, 18.68], [-10.12, 1.98, 19.7], [-12.81, 3.97, 20.73], [-10.57, 0.0, 22.55], [-12.35, 1.98, 23.57], [-10.63, 3.98, 24.6], [-12.89, 0.1, 26.71], [-10.06, 1.94, 27.64], [-12.91, 4.05, 28.62], [-10.65, 5.84, 7.03], [-12.33, 7.85, 7.95], [-10.58, 9.83, 9.06], [-12.83, 5.94, 10.95], [-10.12, 7.93, 11.97], [-12.81, 9.92, 12.99], [-10.57, 5.95, 14.81], [-12.35, 7.93, 15.84], [-10.57, 9.92, 16.86], [-12.81, 5.95, 18.68], [-10.12, 7.93, 19.7], [-12.81, 9.92, 20.73], [-10.57, 5.95, 22.55], [-12.35, 7.93, 23.57], [-10.63, 9.94, 24.59], [-12.98, 6.02, 26.64], [-10.1, 7.95, 27.62], [-12.83, 9.96, 28.58], [-6.35, 2.86, 50.47], [-6.41, 8.82, 50.46], [-11.67, 5.25, 50.57], [-7.78, 11.2, 50.59], [-6.5, 0.84, 49.78], [-6.26, 6.78, 49.77], [-8.37, 6.29, 49.62], [-11.09, 0.34, 49.62], [-5.39, 3.94, 49.73], [-7.38, 9.89, 49.74], [-10.8, 10.2, 49.02], [-8.68, 4.26, 49.02], [-6.41, 4.55, 48.56], [-6.38, 10.5, 48.56], [-8.71, 9.27, 48.99], [-10.76, 3.32, 48.97], [-11.15, 8.03, 48.31], [-8.33, 2.08, 48.31], [-6.02, 1.23, 47.52], [-6.75, 7.18, 47.52], [-8.99, 7.33, 47.79], [-10.48, 1.38, 47.78], [-7.46, 1.76, 46.97], [-5.31, 7.71, 46.96], [-10.68, 11.13, 47.04], [-8.79, 5.18, 47.04], [-6.45, 5.03, 46.41], [-6.32, 10.98, 46.41], [-8.14, 0.47, 46.29], [-11.33, 6.42, 46.28], [-7.26, 2.96, 45.95], [-5.51, 8.91, 45.95], [-9.01, 7.61, 45.44], [-10.46, 1.66, 45.44], [-7.99, 10.03, 45.08], [-4.78, 4.08, 45.08], [-9.69, 5.5, 44.95], [-9.78, 11.45, 44.94], [-5.37, 11.2, 44.47], [-7.41, 5.25, 44.47], [-8.67, 8.74, 44.36], [-10.81, 2.8, 44.36], [-7.18, 3.15, 43.75], [-5.59, 9.1, 43.75], [-10.01, 9.35, 43.65], [-9.47, 3.4, 43.65], [-5.11, 2.34, 43.17], [-7.66, 8.29, 43.17], [-7.66, 1.09, 43.08], [-5.12, 7.04, 43.07], [-9.47, 5.98, 42.6], [-10.01, 0.03, 42.6], [-5.59, 0.28, 42.5], [-7.18, 6.23, 42.5], [-10.81, 6.58, 41.89], [-8.67, 0.63, 41.89], [-7.41, 4.13, 41.78], [-5.37, 10.08, 41.78], [-9.78, 9.83, 41.3], [-9.69, 3.88, 41.3], [-4.78, 5.3, 41.17], [-7.99, 11.25, 41.17], [-10.45, 7.74, 40.83], [-9.03, 1.79, 40.83], [-5.67, 0.58, 40.25], [-7.1, 6.53, 40.25], [-11.34, 3.01, 39.92], [-8.13, 8.96, 39.92], [-6.34, 10.38, 39.78], [-6.43, 4.43, 39.78], [-8.72, 4.19, 39.31], [-10.76, 10.14, 39.31], [-5.32, 1.73, 39.19], [-7.46, 7.68, 39.2], [-10.53, 8.03, 38.59], [-8.94, 2.08, 38.58], [-6.66, 2.33, 38.48], [-6.12, 8.28, 38.49], [-8.46, 7.23, 38.01], [-11.01, 1.27, 38.01], [-11.01, 5.97, 37.91], [-8.47, 0.02, 37.91], [-6.12, 10.86, 37.44], [-6.66, 4.91, 37.44], [-8.94, 5.16, 37.34], [-10.53, 11.11, 37.34], [-7.46, 11.47, 36.73], [-5.32, 5.52, 36.73], [-10.76, 9.01, 36.61], [-8.72, 3.06, 36.61], [-6.43, 2.81, 36.14], [-6.34, 8.77, 36.14], [-8.14, 10.18, 36.02], [-11.32, 4.23, 36.02], [-7.11, 0.72, 35.67], [-5.66, 6.67, 35.67], [-8.92, 5.4, 35.1], [-10.53, 11.36, 35.11], [-7.94, 7.85, 34.7], [-4.83, 1.91, 34.68], [-9.68, 3.32, 34.64], [-9.8, 9.26, 34.65], [-5.43, 9.08, 34.1], [-7.35, 3.14, 34.1], [-8.66, 6.56, 34.04], [-10.81, 0.6, 34.04], [-7.11, 0.99, 33.38], [-5.66, 6.94, 33.38], [-10.07, 7.14, 33.46], [-9.4, 1.21, 33.46], [-5.03, 0.18, 32.75], [-7.74, 6.14, 32.75], [-7.59, 10.87, 32.62], [-5.19, 4.92, 32.56], [-9.48, 3.81, 32.43], [-10.0, 9.72, 32.45], [-5.58, 9.94, 32.1], [-7.21, 4.0, 32.12], [-10.75, 4.41, 31.57], [-8.76, 10.35, 31.6], [-7.6, 1.99, 31.49], [-5.13, 7.93, 31.5], [-9.79, 7.56, 31.2], [-9.71, 1.63, 31.2], [-4.58, 3.09, 30.83], [-8.11, 9.05, 30.86], [-10.18, 5.56, 30.61], [-9.4, 11.5, 30.68], [-13.05, 2.86, 50.47], [-13.11, 8.82, 50.46], [-4.97, 5.25, 50.57], [-1.08, 11.2, 50.59], [-13.2, 0.84, 49.78], [-12.96, 6.78, 49.77], [-1.67, 6.29, 49.62], [-4.39, 0.34, 49.62], [-12.09, 3.94, 49.73], [-0.68, 9.89, 49.74], [-4.1, 10.2, 49.02], [-1.98, 4.26, 49.02], [-13.11, 4.55, 48.56], [-13.08, 10.5, 48.56], [-2.01, 9.27, 48.99], [-4.06, 3.32, 48.97], [-4.45, 8.03, 48.31], [-1.63, 2.08, 48.31], [-12.72, 1.23, 47.52], [-0.05, 7.18, 47.52], [-2.29, 7.33, 47.79], [-3.78, 1.38, 47.78], [-0.76, 1.76, 46.97], [-12.01, 7.71, 46.96], [-3.98, 11.13, 47.04], [-2.09, 5.18, 47.04], [-13.15, 5.03, 46.41], [-13.02, 10.98, 46.41], [-1.45, 0.47, 46.29], [-4.63, 6.42, 46.28], [-0.56, 2.96, 45.95], [-12.21, 8.91, 45.95], [-2.31, 7.61, 45.44], [-3.76, 1.66, 45.44], [-1.29, 10.03, 45.08], [-11.48, 4.08, 45.08], [-2.99, 5.5, 44.95], [-3.08, 11.45, 44.94], [-12.07, 11.2, 44.47], [-0.71, 5.25, 44.47], [-1.97, 8.74, 44.36], [-4.11, 2.8, 44.36], [-0.48, 3.15, 43.75], [-12.29, 9.1, 43.75], [-3.31, 9.35, 43.65], [-2.77, 3.4, 43.65], [-11.81, 2.34, 43.17], [-0.96, 8.29, 43.17], [-0.96, 1.09, 43.08], [-11.82, 7.04, 43.07], [-2.77, 5.98, 42.6], [-3.31, 0.03, 42.6], [-12.29, 0.28, 42.5], [-0.48, 6.23, 42.5], [-4.11, 6.58, 41.89], [-1.97, 0.63, 41.89], [-0.71, 4.13, 41.78], [-12.06, 10.08, 41.78], [-3.08, 9.83, 41.3], [-2.99, 3.88, 41.3], [-11.48, 5.3, 41.17], [-1.29, 11.25, 41.17], [-3.75, 7.74, 40.83], [-2.33, 1.79, 40.83], [-12.37, 0.58, 40.25], [-0.4, 6.53, 40.25], [-4.64, 3.01, 39.92], [-1.43, 8.96, 39.92], [-13.04, 10.38, 39.78], [-13.13, 4.43, 39.78], [-2.02, 4.19, 39.31], [-4.06, 10.14, 39.31], [-12.02, 1.73, 39.19], [-0.76, 7.68, 39.2], [-3.83, 8.03, 38.59], [-2.24, 2.08, 38.58], [-13.36, 2.33, 38.48], [-12.82, 8.28, 38.49], [-1.76, 7.23, 38.01], [-4.31, 1.27, 38.01], [-4.31, 5.97, 37.91], [-1.77, 0.02, 37.91], [-12.82, 10.86, 37.44], [-13.36, 4.91, 37.44], [-2.24, 5.16, 37.34], [-3.83, 11.11, 37.34], [-0.76, 11.47, 36.73], [-12.02, 5.52, 36.73], [-4.06, 9.01, 36.61], [-2.02, 3.06, 36.61], [-13.13, 2.81, 36.14], [-13.04, 8.77, 36.14], [-1.45, 10.18, 36.01], [-4.63, 4.23, 36.01], [-0.41, 0.72, 35.68], [-12.36, 6.67, 35.67], [-2.23, 5.4, 35.11], [-3.85, 11.36, 35.11], [-1.25, 7.86, 34.72], [-11.53, 1.9, 34.69], [-2.97, 3.31, 34.66], [-3.1, 9.28, 34.64], [-12.13, 9.08, 34.12], [-0.64, 3.14, 34.13], [-1.96, 6.56, 34.06], [-4.12, 0.61, 34.03], [-0.38, 1.01, 33.4], [-12.36, 6.95, 33.39], [-3.36, 7.15, 33.47], [-2.7, 1.19, 33.45], [-11.72, 0.18, 32.76], [-1.05, 6.15, 32.77], [-0.9, 10.92, 32.64], [-11.88, 4.93, 32.63], [-2.76, 3.8, 32.47], [-3.29, 9.77, 32.42], [-12.31, 9.95, 32.12], [-0.48, 4.02, 32.13], [-3.99, 4.41, 31.58], [-2.01, 10.37, 31.58], [-0.87, 2.01, 31.51], [-11.88, 7.94, 31.49], [-3.01, 7.58, 31.24], [-2.93, 1.61, 31.21], [-11.39, 3.08, 30.89], [-1.34, 9.03, 30.95], [-3.34, 5.55, 30.64], [-2.59, 11.5, 30.59]], "largest_force_eV_per_A": 0.055}, "run_times": ["structure search with the learned potential PET-MAD and D3 (364 atoms): 1,528 s on 16 vCPUs (AMD EPYC).", "r²SCAN+rVV10 potentials and edges of a bulk crystal in our DFT code, 2 runs (3 to 32 atoms): 4 to 22 s each on 16 vCPUs (AMD EPYC, Intel Xeon).", "HSE06 band edges of a bulk crystal in our DFT code (3 atoms): 7 s on 16 vCPUs (AMD EPYC).", "HSE06 band edges of a bulk crystal in our DFT code (32 atoms): 7 s on 60 vCPUs (AMD EPYC).", "r²SCAN+rVV10 relaxation of a slab in our DFT code, 2 runs (364 atoms): 2,102 to 2,285 s each on 60 vCPUs (Intel Xeon).", "r²SCAN+rVV10 single point of a slab in our DFT code, 2 runs (364 atoms): 507 to 575 s each on 60 vCPUs (AMD EPYC, Intel Xeon).", "r²SCAN+rVV10 relaxation of a slab in our DFT code, 3 runs (108 to 256 atoms): 195 to 399 s each on 16 vCPUs (AMD EPYC, Intel Xeon).", "r²SCAN+rVV10 single point of a slab in our DFT code, 3 runs (108 to 256 atoms): 132 to 213 s each on 16 vCPUs (AMD EPYC)."]}